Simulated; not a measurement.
{"reaction": "WCl5 + cyclo[CH2SiH2CH2SiH2] → W(CH2SiH2CH2SiH2Cl)Cl4", "site": "cyclo[CH2SiH2CH2SiH2] stands for a carbosilane ring of two Si. The surface is a low-k SiOCH.", "what": "Exchange, which opens the ring. It breaks W–Cl and Si–C, and makes W–C and Si–Cl.", "about": "In area-selective deposition, unwanted growth often starts at a few sites or flaws of the surface that should stay bare. This is one first reaction at such a site, of a precursor, a fragment of one, an inhibitor, a co-reactant or a by-product. The second reactant is a small molecule that stands for one site of a surface, and its other groups only cap the bonds that would go on into the solid. It's free in the gas, so it lacks the solid's stiffness, crowding and neighbouring sites, and a cap that bends round and binds can set a value or a trend. Each molecule is taken as a monomer, though some dimerise, as many of Al's do. The entropies and rates are those of two free molecules, so they don't give a chance of sticking to a surface. The reaction was listed by rule, so the same pair may react faster in another way, and its molecules may never have been made. A complex may be held by a cap, and needn't be the lowest. Formulas show which atoms were joined at the start, and no multiple bonds.", "method": {"program": "PySCF 2.15.1, in Gaussian basis sets with density fitting. Elements beyond Kr have scalar-relativistic core potentials, and lighter ones no relativity.", "search": "The learned potential OrbMol-v2 searched each molecule's shapes, conformers and spins. It sought the path from random guesses with the bonds half made, and by drawing the free molecules together, and followed each saddle down on both sides. Isomers of one complex are taken to interconvert freely.", "structures": "The lowest few forms of each molecule and the lowest path's saddles were relaxed in ωB97X-D3(BJ), in def2-TZVP with def2-SVP on C and H. So were that path's intermediates, and the reactants' complex and the deepest one where the potential binds them by over 34 kJ/mol, in one whole spin. That functional also gave the harmonic vibrations (by finite differences), the dipoles, the Mayer bond orders and the Hirshfeld charges, whose free atoms are spherical, spin-restricted Hartree–Fock ones. A structure that is marked as repeated is ωB97X-V's instead, as are its vibrations.", "energies": "Single points on those structures in def2-TZVPD, with no counterpoise correction. ωB97M-V is the main method, and each molecule has the spin that is lowest in it. Open shells are unrestricted, and so is a singlet saddle, pair's complex or molecule with a partly filled d shell, where ωB97X-D3(BJ) finds that lower. Those states were tested for stability only in that functional, from which the others start. The d⁰ molecules of Cr, Ru and Os were tested too, unless a doubt says otherwise, but are taken as open shells only where all four functionals prefer that by 8 kJ/mol or more, since exact exchange favours it. Other singlet molecules are restricted and untested. r²SCAN has no exact exchange, and usually puts barriers too low. Spin–orbit coupling is left out, but for the levels of free O, OH and halogen atoms, which are from separate first-order PBE0 runs in our DFT code.", "thermal_terms": "Ideal gases at 1 bar, of rigid rotors with unscaled harmonic vibrations, each in one conformer. The entropy of modes under about 100 cm⁻¹ is damped by Grimme's formula. All the methods share these terms.", "rates": "Transition-state theory from the free reactants over each saddle, with Eckart's tunnelling. That is in series with their meeting, as hard spheres 5 Å across, and with the products' parting, by detailed balance with such a meeting (or for a single product, with its falling apart at kT/h). They're forward rates, in the limit of high pressure, with any complex in a steady state. An error of 10 kJ/mol changes one eightfold at 300 °C. The shared entropies' error can be tenfold too, and isn't in the spread."}, "known_errors": ["Against measurements on small molecules, ωB97M-V missed three of our five marks. Its reaction enthalpies are off by 7 kJ/mol on average (8%) in 27 cases with no transition metal, which passed, and by 20 (24%) in 14 with one, which missed. Its 16 rates of abstraction are off threefold on average, which passed. Its 12 other rates are off twentyfold, and their changes between like cases by 106%, which missed. The worst are its only two of transition metals: Ti(NMe2)4 with NH3 is ten million times too slow, for no known reason, and Fe(CO)4 with H2, which changes spin, 20,000 times too fast. Its 20 activation energies are off by 7 kJ/mol (42%), which missed. In that order CCSD(T), which lacks that Ti case, is off by 6%, 16%, elevenfold, eightfold and 21%. Four more cases have no calculated rate. Nearly all the rates are of silanes and germanes, and none is of Mo, W, Ru, Rh or Ir, nor of an exchange between centres, a silylation, an addition to an oxo or a transfer of O.", "In 47 random cases with a rate, most of them small, a separate search from other random starts gave one over ten times higher in 1 (2%), by 300,000 times, and over ten times lower in 2.", "DFT refines only the potential's lowest saddle for a stage, unless that fails. ", "No site's model was checked against a measurement on a surface. So a small difference between two sites may be chance."], "molecules": {"WCl5": {"spin": "doublet", "reacting_bonds": ["W–Cl 2.30 Å, order 1.10"], "charges_e": ["W +0.51"], "dipole_D": 0.77, "symmetry_number": 6}, "cyclo[CH2SiH2CH2SiH2]": {"spin": "singlet", "reacting_bonds": ["Si–C 1.89 Å, order 1.03"], "charges_e": ["Si +0.34"], "dipole_D": 0.4, "symmetry_number": 2}, "W(CH2SiH2CH2SiH2Cl)Cl4": {"spin": "doublet", "reacting_bonds": ["W–C 2.03 Å, order 1.12", "Si–Cl 2.06 Å, order 1.12"], "charges_e": ["W +0.53", "Si +0.33"], "dipole_D": 0.71, "symmetry_number": 1}}, "the_parted_bond_in_the_product": "W–Cl 6.50 Å, order 0.00", "reaction_enthalpy_at_298_K_kJ_mol": {"ωB97M-V": -116.5, "PW6B95-D3(BJ)": -110.3, "PBE0-D3(BJ)": -113.2, "r²SCAN-D4": -105.3, "range": "11.2 kJ/mol, 10% of their mean size", "signs": "agree"}, "of_which_zero_point_kJ_mol": 7.7, "reaction_entropy_at_298_K_J_mol_K": -155.5, "ωB97M-V_reaction_free_energy_at_1_bar_kJ_mol": {"100 °C": -57.6, "200 °C": -40.7, "300 °C": -23.8, "400 °C": -7.0}, "paths": [{"whole_spin": "doublet", "tries": 128, "path": "The lowest found. A lower one may exist.", "stages": [{"repeated": "So it was repeated in ωB97X-V, which gave any structure and vibrations here. ", "imaginary_mode_cm-1": "253i", "enthalpy_over_the_free_reactants_at_298_K_kJ_mol": {"ωB97M-V": 66.2, "PW6B95-D3(BJ)": 60.5, "PBE0-D3(BJ)": 63.8, "r²SCAN-D4": 74.6, "range": "14.1 kJ/mol, 21% of their mean size", "signs": "agree"}, "of_which_zero_point_kJ_mol": 3.8, "entropy_at_298_K_J_mol_K": -177.8, "parting": ["W–Cl 2.35 Å, order 0.95", "Si–C 2.24 Å, order 0.52"], "forming": ["W–C 2.27 Å, order 0.69", "Si–Cl 2.90 Å, order 0.16"], "other_bonds_between_the_two": ["Cl–Si 2.55 Å, order 0.42"], "charge_on_the_first_reactants_atoms_e": -0.1, "spin_on_them": 0.99, "structure_Å": "W 0.00 0.00 0.00; Cl 0.94 1.02 -1.80; Cl 0.79 1.77 1.34; Cl -0.58 -1.36 1.97; Cl -2.10 0.82 0.18; Cl -0.69 -1.75 -1.35; C 1.96 -1.04 0.46; H 1.62 -1.53 -0.48; H 2.81 -0.39 0.18; Si 2.53 -2.73 1.21; H 1.65 -3.79 0.66; H 3.94 -2.95 0.81; C 2.27 -2.39 3.02; H 3.19 -2.41 3.63; H 1.49 -3.00 3.48; Si 1.77 -0.63 2.64; H 0.98 0.09 3.66; H 3.01 0.15 2.45"}], "lowest_complexes_found": [{"what": "the reactants' complex", "enthalpy_over_the_free_reactants_at_298_K_kJ_mol": {"ωB97M-V": -31.8, "PW6B95-D3(BJ)": -41.4, "PBE0-D3(BJ)": -38.0, "r²SCAN-D4": -32.5, "range": "9.6 kJ/mol, 27% of their mean size", "signs": "agree"}, "entropy_at_298_K_J_mol_K": -169.4, "parting": ["W–Cl 2.33 Å, order 1.01", "Si–C 1.86 Å, order 1.08"], "forming": ["W–C 4.07 Å, order 0.00", "Si–Cl 3.42 Å, order 0.02"], "other_bonds_between_the_two": ["W–Si 3.24 Å, order 0.17", "W–H 1.94 Å, order 0.30"], "charge_on_the_first_reactants_atoms_e": -0.1, "spin_on_them": 0.99}]}], "rates": {"°C": [100, 200, 300, 400], "log10_rate_constant_cm3_per_molecule_and_s": {"ωB97M-V": [-25.0, -22.9, -21.4, -20.4], "PW6B95-D3(BJ)": [-24.2, -22.2, -20.9, -20.0], "PBE0-D3(BJ)": [-24.6, -22.6, -21.2, -20.2], "r²SCAN-D4": [-26.1, -23.8, -22.2, -21.0], "range": [1.9, 1.6, 1.3, 1.0]}, "ωB97M-V_log10_chance_per_collision": [-15.4, -13.3, -11.9, -10.9], "ωB97M-V_limited_at_300_°C_by": "a saddle", "ωB97M-V_tunnelling_factor_at_the_highest_saddle": [1.0, 1.0, 1.0, 1.0]}, "doubts": ["An open 5d shell has strong spin–orbit coupling, which is left out, and can move these energies by tens of kJ/mol."], "run_times": ["search over shapes, conformers and spins, with the learned potential OrbMol-v2, 3 runs (6 to 18 atoms): 24 to 74 s each on 4 vCPUs (AMD EPYC, Intel Xeon).", "ωB97X-D3(BJ) relaxations and vibrations, and single points in four functionals, in PySCF, 2 runs (6 to 18 atoms): 1,793 to 6,978 s each on 16 vCPUs (AMD EPYC, Intel Xeon).", "ωB97X-D3(BJ) relaxations and vibrations, and single points in four functionals, in PySCF (12 atoms): 348 s on 4 vCPUs (AMD EPYC).", "search for a reaction's path, with the learned potential OrbMol-v2, 2 runs (18 atoms): 469 to 567 s each on 16 vCPUs (AMD EPYC).", "ωB97X-D3(BJ) saddle search and vibrations, and single points in four functionals, in PySCF (18 atoms): 10,907 s on 16 vCPUs (AMD EPYC).", "ωB97X-V saddle search and vibrations, and single points in four functionals, in PySCF (18 atoms): 5,397 s on 32 vCPUs (AMD EPYC).", "ωB97X-D3(BJ) relaxation of a complex, its vibrations, and single points in four functionals, in PySCF (18 atoms): 5,533 s on 16 vCPUs (AMD EPYC)."]}